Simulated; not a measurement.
{"formula": "Mn2Ga2Si", "space_group": "P-3m1", "property": "magnetic ground state among collinear orders", "method": {"name": "r²SCAN", "program": "dft", "known_error": "On metals of V to Ni other than oxides and halides in our tests, it told rightly whether a magnet has a net moment or is an antiferromagnet in 82 of 96, made strong magnets' net moments 14% too large on average, and gave moments to 13 of 22 that have no magnetic order. Its competing phases and elements may have used one too. Put on one zero, their energies agreed within 0.13 meV per atom in nine of ten, but about one magnetic run in fifty ended in another state."}, "notes": ["The moments are spins alone, and a site's is that within a sphere whose radius is about 0.4 of its atom's shortest bond.", "Moments that are too large can reverse the polarisation's sign, as they do in iron.", "In our tests r²SCAN made most magnetic metals' net moments too large, a few by over half. A weak moment can be several times too large, and even a large one may not be real."], "caution": "Some of these results are doubtful; see the notes after them.", "structure": {"cell": {"a": 4.054, "c": 5.07}, "sites": [["Mn", "2d", "1/3", "2/3", 0.1148], ["Ga", "2d", "1/3", "2/3", 0.6197], ["Si", "1a", 0, 0, 0]], "relaxed_in": "r²SCAN", "starting_structure": "a guess, made by putting other elements into a known structure and scaling its cell"}, "values": {"magnetic_order": "ferromagnetic", "kind_of_order_is_decided_in_this_method": false, "net_moment_μB_per_formula_unit": 4.74, "magnetisation_T": 0.77, "site_moments_μB": {"Mn": 2.45, "Ga": -0.08, "Si": -0.09}, "spin_polarisation_at_fermi_level_percent": -32, "list_of_orders": [{"order": "parallel spins", "energy_meV_per_magnetic_atom": 0}, {"order": "spins opposed in none of the Mn–Mn pairs at 2.61 Å and all at 4.55 Å", "energy_meV_per_magnetic_atom": 9.5}, {"order": "spins opposed in 1/6 of the Mn–Mn pairs at 2.61 Å and 5/6 at 4.55 Å", "energy_meV_per_magnetic_atom": 57}, {"order": "spins opposed in 1/3 of the Mn–Mn pairs at 2.61 Å and 2/3 at 4.55 Å", "energy_meV_per_magnetic_atom": 58}, {"order": "spins opposed in all of the Mn–Mn pairs at 2.61 Å and all at 4.55 Å", "energy_meV_per_magnetic_atom": 281}]}, "ground_state": {"method": "r²SCAN", "program": "dft", "energy_above_hull_meV_per_atom": 112}, "notes_on_the_results": {"notes": ["By their coarse meshes of k-points, the list's energies can be several meV off.", "The polarisation is averaged over about 0.1 eV, and is negative since it favours the minority spin.", "The magnetic order is undecided, since the lowest states are too close to rank with confidence. One of them has opposed spins and no net moment, and the values are for another.", "This is the lowest state found from 15 collinear starts. The list's distances and energies, per Mn, are from rougher runs with fewer k-points, on the structure relaxed from parallel spins. With the two compared states relaxed and with the full k-points, the best other state lies 2.5 meV per Mn higher. The list leaves out further states, from +100 up."]}}